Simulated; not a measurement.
{"series": "Selective deposition: HfCl₄ [hafnium tetrachloride] on a layer of SiMe₂(C₂H₄CF₃)(NMe₂) [(dimethylamino)dimethyl(3,3,3-trifluoropropyl)silane] on each surface", "what_changes": "the surface", "about": "These values are gathered from the members' own records, and the series may have further members that aren't given here. A pair of members is compared in the methods that have both. The methods disagree on it if two put it in opposite orders, each by more than any stated margin, and it's otherwise too close to tell if one is within that margin. Signs are counted likewise. A percentage is null where the mean size is within the margin. Agreement between methods doesn't show that they're right.", "quantities": [{"quantity": "the whole precursor's adsorption energy on the full layer, in eV", "methods_and_checks": ["Plane-wave PAW DFT on slabs in the DFT code. Learned potentials proposed the structures, r²SCAN+rVV10 converged them, and any other method is a single point on those. Energies have no zero-point terms. Each member has the fastest of its searched reactions, by transition-state theory at 250 °C and 10 Pa, so the sort can change along the series. A product can fall back until its by-product leaves, or until a further step uses it up, which is assumed to take a second. An H atom that splits off an arriving molecule on a metal is assumed not to return. The layer is one packing in a small periodic cell, on an ideal slab, and a missing molecule repeats in every cell. A real layer has a range of gaps, and boundaries and dirt, and can spread aside to make room. A co-reactant can also change it, as by hydrolysing a silane's remaining ligands. So these numbers don't say whether a real film grows. No barrier in a layer has been checked against a measurement. Forty cases on layers were searched again, from another seed and with twice the effort. In r²SCAN+rVV10, 76 bound states moved by 0.06 eV on average (5% of the binding), and three were lower by 0.2 to 0.9 eV. 126 reactions' tops moved by 0.15 eV (13% of their mean distance from the gas's level): 12 were lower by 0.2 to 1.3 eV, and 14 higher by 0.2 to 1.0. So the fastest rate at 250 °C moved over a hundredfold on 17 of 75 faces. Both searches share their potentials and their rules for sites, and can miss the same path. These are calculated steps on ideal slabs, and no forecast of whether or where a film grows, even where the methods agree. A rule that we built on such steps called 22 of 50 published cases of selective deposition rightly (44%), where always saying “no selectivity” gets 25."], "members": [{"member": "amorphous HfO₂ with 6.7 OH per nm²", "r²SCAN+rVV10": -0.6, "rev-vdW-DF2": -0.52, "optB88-vdW": -0.79, "HSE06-D3(BJ)": -0.8, "ωB97M-V": -0.69}, {"member": "amorphous SiO₂ with 4.1 OH per nm²", "r²SCAN+rVV10": -0.69, "rev-vdW-DF2": -0.41, "optB88-vdW": -0.74, "HSE06-D3(BJ)": -0.63, "ωB97M-V": -0.82}, {"member": "bare Ru(0001)", "note": "No sound bound state of the whole precursor was found."}, {"member": "bare W(110)", "r²SCAN+rVV10": -1.91, "rev-vdW-DF2": -1.57, "optB88-vdW": -1.62}], "agreement": {"margin": 0.1, "all methods": {"on_each_member's_sign": {"agree": 3, "disagree": 0}, "on_each_pair's_order": {"agree": 2, "disagree": 1}}, "rev-vdW-DF2 against r²SCAN+rVV10": {"on_each_member's_sign": {"agree": 3, "disagree": 0}, "on_each_pair's_order": {"agree": 2, "disagree": 0, "too_close_to_tell": 1}, "mean_difference": 0.233, "mean_absolute_difference_as_percent_of_the_mean_size": 21.9, "mean_absolute_difference_in_changes_between_members_as_percent_of_their_mean_size": 19.8}, "optB88-vdW against r²SCAN+rVV10": {"on_each_member's_sign": {"agree": 3, "disagree": 0}, "on_each_pair's_order": {"agree": 2, "disagree": 0, "too_close_to_tell": 1}, "mean_difference": 0.0167, "mean_absolute_difference_as_percent_of_the_mean_size": 16.6, "mean_absolute_difference_in_changes_between_members_as_percent_of_their_mean_size": 36.6}, "HSE06-D3(BJ) against r²SCAN+rVV10": {"on_each_member's_sign": {"agree": 2, "disagree": 0}, "on_each_pair's_order": {"agree": 0, "disagree": 0, "too_close_to_tell": 1}, "mean_difference": -0.07, "mean_absolute_difference_as_percent_of_the_mean_size": 20.2, "mean_absolute_difference_in_changes_between_members_as_percent_of_their_mean_size": null}, "ωB97M-V against r²SCAN+rVV10": {"on_each_member's_sign": {"agree": 2, "disagree": 0}, "on_each_pair's_order": {"agree": 0, "disagree": 0, "too_close_to_tell": 1}, "mean_difference": -0.11, "mean_absolute_difference_as_percent_of_the_mean_size": 17.1, "mean_absolute_difference_in_changes_between_members_as_percent_of_their_mean_size": null}}}, {"quantity": "the energy of the fastest reaction's top on the full layer, from the reactants, in eV", "methods_and_checks": ["Plane-wave PAW DFT on slabs in the DFT code. Learned potentials proposed the structures, r²SCAN+rVV10 converged them, and any other method is a single point on those. Energies have no zero-point terms. Each member has the fastest of its searched reactions, by transition-state theory at 250 °C and 10 Pa, so the sort can change along the series. A product can fall back until its by-product leaves, or until a further step uses it up, which is assumed to take a second. An H atom that splits off an arriving molecule on a metal is assumed not to return. The layer is one packing in a small periodic cell, on an ideal slab, and a missing molecule repeats in every cell. A real layer has a range of gaps, and boundaries and dirt, and can spread aside to make room. A co-reactant can also change it, as by hydrolysing a silane's remaining ligands. So these numbers don't say whether a real film grows. No barrier in a layer has been checked against a measurement. Forty cases on layers were searched again, from another seed and with twice the effort. In r²SCAN+rVV10, 76 bound states moved by 0.06 eV on average (5% of the binding), and three were lower by 0.2 to 0.9 eV. 126 reactions' tops moved by 0.15 eV (13% of their mean distance from the gas's level): 12 were lower by 0.2 to 1.3 eV, and 14 higher by 0.2 to 1.0. So the fastest rate at 250 °C moved over a hundredfold on 17 of 75 faces. Both searches share their potentials and their rules for sites, and can miss the same path. These are calculated steps on ideal slabs, and no forecast of whether or where a film grows, even where the methods agree. A rule that we built on such steps called 22 of 50 published cases of selective deposition rightly (44%), where always saying “no selectivity” gets 25."], "members": [{"member": "amorphous HfO₂ with 6.7 OH per nm²", "note": "O–H* + HfCl₄ → O–HfCl₃* + HCl. Its top is a constrained structure, and no saddle. Somewhere on its path other bonds changed too, or an inhibitor was pushed up.", "r²SCAN+rVV10": -0.2, "rev-vdW-DF2": 0.04, "optB88-vdW": -0.18, "HSE06-D3(BJ)": -0.48, "ωB97M-V": -0.22}, {"member": "amorphous SiO₂ with 4.1 OH per nm²", "note": "O–H* + HfCl₄ → O–HfCl₃* + HCl.", "r²SCAN+rVV10": 0.19, "rev-vdW-DF2": 0.41, "optB88-vdW": 0.09, "HSE06-D3(BJ)": 0.29, "ωB97M-V": 0.13}, {"member": "bare W(110)", "note": "HfCl₄ → HfCl₃* + Cl*. Somewhere on its path inhibitors have moved across the face, with no barrier calculated for that.", "r²SCAN+rVV10": -1.84, "rev-vdW-DF2": -1.46, "optB88-vdW": -1.46}], "agreement": {"margin": 0.1, "all methods": {"on_each_member's_sign": {"agree": 1, "disagree": 0, "too_close_to_tell": 2}, "on_each_pair's_order": {"agree": 3, "disagree": 0}}, "rev-vdW-DF2 against r²SCAN+rVV10": {"on_each_member's_sign": {"agree": 2, "disagree": 0, "too_close_to_tell": 1}, "on_each_pair's_order": {"agree": 3, "disagree": 0}, "mean_difference": 0.28, "mean_absolute_difference_as_percent_of_the_mean_size": 37.7, "mean_absolute_difference_in_changes_between_members_as_percent_of_their_mean_size": 7.9}, "optB88-vdW against r²SCAN+rVV10": {"on_each_member's_sign": {"agree": 2, "disagree": 0, "too_close_to_tell": 1}, "on_each_pair's_order": {"agree": 3, "disagree": 0}, "mean_difference": 0.1, "mean_absolute_difference_as_percent_of_the_mean_size": 22.4, "mean_absolute_difference_in_changes_between_members_as_percent_of_their_mean_size": 23.6}, "HSE06-D3(BJ) against r²SCAN+rVV10": {"on_each_member's_sign": {"agree": 2, "disagree": 0}, "on_each_pair's_order": {"agree": 1, "disagree": 0}, "mean_difference": -0.09, "mean_absolute_difference_as_percent_of_the_mean_size": 97.4, "mean_absolute_difference_in_changes_between_members_as_percent_of_their_mean_size": 97.4}, "ωB97M-V against r²SCAN+rVV10": {"on_each_member's_sign": {"agree": 2, "disagree": 0}, "on_each_pair's_order": {"agree": 1, "disagree": 0}, "mean_difference": -0.04, "mean_absolute_difference_as_percent_of_the_mean_size": 20.5, "mean_absolute_difference_in_changes_between_members_as_percent_of_their_mean_size": 10.3}}}, {"quantity": "the whole precursor's adsorption energy on the layer with one molecule missing, in eV", "methods_and_checks": ["Plane-wave PAW DFT on slabs in the DFT code. Learned potentials proposed the structures, r²SCAN+rVV10 converged them, and any other method is a single point on those. Energies have no zero-point terms. Each member has the fastest of its searched reactions, by transition-state theory at 250 °C and 10 Pa, so the sort can change along the series. A product can fall back until its by-product leaves, or until a further step uses it up, which is assumed to take a second. An H atom that splits off an arriving molecule on a metal is assumed not to return. The layer is one packing in a small periodic cell, on an ideal slab, and a missing molecule repeats in every cell. A real layer has a range of gaps, and boundaries and dirt, and can spread aside to make room. A co-reactant can also change it, as by hydrolysing a silane's remaining ligands. So these numbers don't say whether a real film grows. No barrier in a layer has been checked against a measurement. Forty cases on layers were searched again, from another seed and with twice the effort. In r²SCAN+rVV10, 76 bound states moved by 0.06 eV on average (5% of the binding), and three were lower by 0.2 to 0.9 eV. 126 reactions' tops moved by 0.15 eV (13% of their mean distance from the gas's level): 12 were lower by 0.2 to 1.3 eV, and 14 higher by 0.2 to 1.0. So the fastest rate at 250 °C moved over a hundredfold on 17 of 75 faces. Both searches share their potentials and their rules for sites, and can miss the same path. These are calculated steps on ideal slabs, and no forecast of whether or where a film grows, even where the methods agree. A rule that we built on such steps called 22 of 50 published cases of selective deposition rightly (44%), where always saying “no selectivity” gets 25."], "members": [{"member": "amorphous HfO₂ with 6.7 OH per nm²", "r²SCAN+rVV10": -2.17, "rev-vdW-DF2": -1.78, "optB88-vdW": -2.08, "HSE06-D3(BJ)": -2.46, "ωB97M-V": -2.3}, {"member": "amorphous SiO₂ with 4.1 OH per nm²", "r²SCAN+rVV10": -0.92, "rev-vdW-DF2": -0.71, "optB88-vdW": -1.0, "HSE06-D3(BJ)": -0.99, "ωB97M-V": -1.01}, {"member": "bare Ru(0001)", "r²SCAN+rVV10": -3.2, "rev-vdW-DF2": -2.68, "optB88-vdW": -2.74}, {"member": "bare W(110)", "r²SCAN+rVV10": -2.97, "rev-vdW-DF2": -2.58, "optB88-vdW": -2.63}], "agreement": {"margin": 0.1, "all methods": {"on_each_member's_sign": {"agree": 4, "disagree": 0}, "on_each_pair's_order": {"agree": 5, "disagree": 0, "too_close_to_tell": 1}}, "rev-vdW-DF2 against r²SCAN+rVV10": {"on_each_member's_sign": {"agree": 4, "disagree": 0}, "on_each_pair's_order": {"agree": 5, "disagree": 0, "too_close_to_tell": 1}, "mean_difference": 0.378, "mean_absolute_difference_as_percent_of_the_mean_size": 16.3, "mean_absolute_difference_in_changes_between_members_as_percent_of_their_mean_size": 12.2}, "optB88-vdW against r²SCAN+rVV10": {"on_each_member's_sign": {"agree": 4, "disagree": 0}, "on_each_pair's_order": {"agree": 6, "disagree": 0}, "mean_difference": 0.203, "mean_absolute_difference_as_percent_of_the_mean_size": 10.5, "mean_absolute_difference_in_changes_between_members_as_percent_of_their_mean_size": 24.5}, "HSE06-D3(BJ) against r²SCAN+rVV10": {"on_each_member's_sign": {"agree": 2, "disagree": 0}, "on_each_pair's_order": {"agree": 1, "disagree": 0}, "mean_difference": -0.18, "mean_absolute_difference_as_percent_of_the_mean_size": 11.7, "mean_absolute_difference_in_changes_between_members_as_percent_of_their_mean_size": 17.6}, "ωB97M-V against r²SCAN+rVV10": {"on_each_member's_sign": {"agree": 2, "disagree": 0}, "on_each_pair's_order": {"agree": 1, "disagree": 0}, "mean_difference": -0.11, "mean_absolute_difference_as_percent_of_the_mean_size": 7.1, "mean_absolute_difference_in_changes_between_members_as_percent_of_their_mean_size": 3.2}}}, {"quantity": "the energy of the fastest reaction's top on the layer with one molecule missing, from the reactants, in eV", "methods_and_checks": ["Plane-wave PAW DFT on slabs in the DFT code. Learned potentials proposed the structures, r²SCAN+rVV10 converged them, and any other method is a single point on those. Energies have no zero-point terms. Each member has the fastest of its searched reactions, by transition-state theory at 250 °C and 10 Pa, so the sort can change along the series. A product can fall back until its by-product leaves, or until a further step uses it up, which is assumed to take a second. An H atom that splits off an arriving molecule on a metal is assumed not to return. The layer is one packing in a small periodic cell, on an ideal slab, and a missing molecule repeats in every cell. A real layer has a range of gaps, and boundaries and dirt, and can spread aside to make room. A co-reactant can also change it, as by hydrolysing a silane's remaining ligands. So these numbers don't say whether a real film grows. No barrier in a layer has been checked against a measurement. Forty cases on layers were searched again, from another seed and with twice the effort. In r²SCAN+rVV10, 76 bound states moved by 0.06 eV on average (5% of the binding), and three were lower by 0.2 to 0.9 eV. 126 reactions' tops moved by 0.15 eV (13% of their mean distance from the gas's level): 12 were lower by 0.2 to 1.3 eV, and 14 higher by 0.2 to 1.0. So the fastest rate at 250 °C moved over a hundredfold on 17 of 75 faces. Both searches share their potentials and their rules for sites, and can miss the same path. These are calculated steps on ideal slabs, and no forecast of whether or where a film grows, even where the methods agree. A rule that we built on such steps called 22 of 50 published cases of selective deposition rightly (44%), where always saying “no selectivity” gets 25."], "members": [{"member": "amorphous HfO₂ with 6.7 OH per nm²", "note": "O–H* + HfCl₄ → O–HfCl₃* + HCl.", "r²SCAN+rVV10": -1.28, "rev-vdW-DF2": -0.89, "optB88-vdW": -1.14, "HSE06-D3(BJ)": -1.46, "ωB97M-V": -1.32}, {"member": "amorphous SiO₂ with 4.1 OH per nm²", "note": "O–H* + HfCl₄ → O–HfCl₃* + HCl.", "r²SCAN+rVV10": -0.3, "rev-vdW-DF2": -0.18, "optB88-vdW": -0.44, "HSE06-D3(BJ)": -0.37, "ωB97M-V": -0.26}, {"member": "bare Ru(0001)", "note": "HfCl₄ → HfCl₃* + Cl*. Somewhere on its path inhibitors have moved across the face, with no barrier calculated for that.", "r²SCAN+rVV10": -2.79, "rev-vdW-DF2": -2.33, "optB88-vdW": -2.36}, {"member": "bare W(110)", "note": "HfCl₄ → its products* (Hf–Cl parted). It's taken to have no barrier, which DFT didn't test."}], "agreement": {"margin": 0.1, "all methods": {"on_each_member's_sign": {"agree": 3, "disagree": 0}, "on_each_pair's_order": {"agree": 3, "disagree": 0}}, "rev-vdW-DF2 against r²SCAN+rVV10": {"on_each_member's_sign": {"agree": 3, "disagree": 0}, "on_each_pair's_order": {"agree": 3, "disagree": 0}, "mean_difference": 0.323, "mean_absolute_difference_as_percent_of_the_mean_size": 22.2, "mean_absolute_difference_in_changes_between_members_as_percent_of_their_mean_size": 13.7}, "optB88-vdW against r²SCAN+rVV10": {"on_each_member's_sign": {"agree": 3, "disagree": 0}, "on_each_pair's_order": {"agree": 3, "disagree": 0}, "mean_difference": 0.143, "mean_absolute_difference_as_percent_of_the_mean_size": 16.2, "mean_absolute_difference_in_changes_between_members_as_percent_of_their_mean_size": 22.9}, "HSE06-D3(BJ) against r²SCAN+rVV10": {"on_each_member's_sign": {"agree": 2, "disagree": 0}, "on_each_pair's_order": {"agree": 1, "disagree": 0}, "mean_difference": -0.125, "mean_absolute_difference_as_percent_of_the_mean_size": 15.8, "mean_absolute_difference_in_changes_between_members_as_percent_of_their_mean_size": 11.2}, "ωB97M-V against r²SCAN+rVV10": {"on_each_member's_sign": {"agree": 2, "disagree": 0}, "on_each_pair's_order": {"agree": 1, "disagree": 0}, "mean_difference": 0.0, "mean_absolute_difference_as_percent_of_the_mean_size": 5.1, "mean_absolute_difference_in_changes_between_members_as_percent_of_their_mean_size": 8.2}}}]}